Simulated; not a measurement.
{"material": "P-31m CdAs₂O₆(10-10) on I-43d Bi₄Ge₃O₁₂(100)", "family": "junctions of semiconductors and insulators", "design": {"substrate": "Bi4Ge3O12", "film": "CdAs2O6", "fit": 1}, "method": "One abrupt interface between two stoichiometric slabs in vacuum, at 0 K, with the film strained to the substrate. Indices are on the axes of each space group's standard setting. Each crystal was relaxed beforehand in r²SCAN+rVV10 in VASP. The learned potential PET-MAD ranked its faces and endings, and with D3 chose the arrangement, and but for magnetic metals and some other magnets set the film's thinning and inner displacements and each slab's far face, which DFT holds as they are. r²SCAN+rVV10 in our DFT code (PAW, 480 eV, dipole correction) relaxed up to 6 Å on each side of the interface, and the same atoms of each slab alone, for up to three pairs of endings. The values are those of the pair with the highest work of separation less the cost of its two cuts, which is the potential's less what the bare slabs gain in DFT. Band edges are those of the unstrained bulk crystals in HSE06, plus any spin–orbit shift, lined up by the atoms' potentials in each slab's middle, and followed to the interface along any field there. The spin–orbit shifts of Bi₄Ge₃O₁₂ are HSE06's own, on that build. They're how far the whole zone's edges move, against the mean potential, when the coupling is turned on. The spin–orbit shifts of CdAs₂O₆ are from r²SCAN in VASP.", "check_against_measurements": {"summary": "The valence offsets were compared with published measurements on 103 pairs, whatever face was measured, and the conduction offsets on 40, many of them derived from measured gaps. They were 0.91 and 0.93 eV off (root mean square). Half of the valence offsets were within 0.38 eV, but 19 missed by over 1 eV, and the worst by 3.9 eV. Sorted afterwards, those with a face that is said to be made neutral by a partly filled plane, or with a warning of a field, did no better than predicting no change, and those with a gap of over 6 eV were about 1.2 eV off. The work and the dipole are unchecked. About a fifth of the library was added after this comparison: most of its magnets, ordered alloys and semimetals, every crystal of over 24 atoms, and those with Pr, Nd or a noble gas.", "properties": {"valence offset": {"bar": "missed, with a mean error in a change of 0.92 eV, against a bar of 0.35 and 1.76 for predicting no change", "least_change_taken_as_resolved": "0.95 eV"}, "conduction offset": {"bar": "missed, with a mean error in a change of 0.70 eV, against a bar of 0.35 and 1.42 for predicting no change", "least_change_taken_as_resolved": "0.95 eV"}}}, "warnings": ["Only those faces of Bi₄Ge₃O₁₂ that have small cells were tried, so it may have one of lower energy.", "Nothing tests how far the two crystals would react in time, or whether this interface could be grown. Other faces, endings or oxygen contents can give very different values."], "caution": "Some of these results are doubtful; see the notes after them.", "substrate": {"formula": "Bi4Ge3O12", "space_group": "I-43d", "lattice_lengths_A": [10.468, 10.468, 10.468], "face": "(100)", "cells_in_the_ending": 1, "outer_planes_before_relaxing": "O, Ge at 1.3 Å, O₂ at 1.7 Å, Bi₂O₂ at 2.1 Å (the cut goes through a plane of GeO₄, and leaves it partly filled, with O)", "on_the_relaxed_bare_face": "each element's outermost atom lies at a depth of 0.0 Å for O, 1.1 Å for Ge and 1.8 Å for Bi", "hse06_gap_eV": 4.44, "r2scan_rvv10_gap_without_spin_orbit_coupling_eV": 4.15, "spin_orbit_coupling_included": true, "bare_ionisation_energy_eV": 8.22, "bare_electron_affinity_eV": 3.78}, "film": {"formula": "CdAs2O6", "space_group": "P-31m", "lattice_lengths_A": [4.844, 4.844, 4.877], "face": "(10-10)", "cells_in_the_ending": 1, "outer_planes_before_relaxing": "AsO₂, CdO₂ at 1.6 Å, AsO₂ at 3.1 Å", "on_the_relaxed_bare_face": "each element's outermost atom lies at a depth of 0.0 Å for O, 0.6 Å for As and 1.6 Å for Cd", "note": "The lattice lengths are the unstrained crystal's, and the bare levels the strained film's.", "hse06_gap_eV": 4.2, "r2scan_rvv10_gap_without_spin_orbit_coupling_eV": 3.05, "spin_orbit_coupling_included": true, "bare_ionisation_energy_eV": 9.85, "bare_electron_affinity_eV": 5.65}, "fit": "5 cells of CdAs₂O₆(10-10) on 1 of Bi₄Ge₃O₁₂(100), with [2-423] along [001], in 109.6 Å² and 358 atoms; the film is strained by −3.4% and −4.0% in the plane and +2.6% along its normal", "values": {"valence_offset_eV": -1.26, "conduction_offset_eV": -1.5, "work_of_separation_J_per_m2": 0.99, "shortest_distance_across_A": 1.83, "interface_dipole_eV": 0.37, "alignment": "staggered (type II), with the lower conduction edge in CdAs₂O₆ and the higher valence edge in Bi₄Ge₃O₁₂"}, "standard_errors": {}, "definitions": {"valence_offset_eV": "The film's valence edge less the substrate's.", "conduction_offset_eV": "The film's conduction edge less the substrate's.", "work_of_separation_J_per_m2": "The energy to part the interface into two relaxed slabs, with the film still strained.", "shortest_distance_across_A": "The shortest distance between an atom of the substrate and one of the film.", "interface_dipole_eV": "How far joining raises the film's levels against the substrate's, from where a common vacuum level puts them."}, "search": ["the learned potential PET-MAD, with D3's dispersion, relaxed 32 placings, and has a work of separation of 0.97 J/m² for this one", "Bi₄Ge₃O₁₂ ends, before relaxing and in one cell of its face, in O, Ge at 1.3 Å, O₂ at 1.7 Å, Bi₂O₂ at 2.1 Å (the cut goes through a plane of GeO₄, and leaves it partly filled, with O)", "CdAs₂O₆ ends, before relaxing and in one cell of its face, in AsO₂, CdO₂ at 1.6 Å, AsO₂ at 3.1 Å"], "other_endings": [], "bonding": "shortest distance across 1.83 Å (As–O, the film's atom first); contacts within 1.17 times their covalent radii and 0.7 Å of both atoms' shortest: As–O 1.8 per nm² at 1.83–1.84 Å, O–Ge 0.9 per nm² at 2.04 Å, Cd–O 1.8 per nm² at 2.28–2.44 Å, O–Bi 0.9 per nm² at 2.42 Å", "structure": {"cell_A": [[10.468, 0.0, 0.0], [0.0, 10.468, 0.0], [0.0, 0.0, 56.0]], "symbols": "O Ge O O O O Bi Bi Ge O O O Bi Bi O O O O Ge Ge O O O O Bi Bi Ge O O O O Bi Bi O O O O Ge Ge O O O O Bi Bi Ge O O O O Bi Bi O O O O Ge Ge O O O O Bi Bi Ge O O O O Bi Bi O O O O Ge Ge O O O O Bi Bi Ge O O O O Bi Bi O O O O Ge Ge O O O O Bi Bi Ge O O O O Bi Bi O O O O Ge Ge O O O O Bi Bi Ge O O O Bi Bi O O O O Ge O O O As Cd O O As O O O O As Cd O O As O O O O As Cd O O As O O O O As Cd O O As O O O O As Cd O O As O O O O As Cd O O As O O O O As Cd O O As O O O O As Cd O O As O O O O As Cd O O As O O O O As Cd O O As O O O O As Cd O O As O O O O As Cd O O As O O O O As Cd O O As O O O O As Cd O O As O O O O As Cd O O As O O O O As Cd O O As O O O O As Cd O O As O O O O As Cd O O As O O O O As Cd O O As O O O O As Cd O O As O O O O As Cd O O As O O O O As Cd O O As O O O O As Cd O O As O O O O As Cd O O As O O O O As Cd O O As O O", "substrate_atoms": 133, "positions_from_the_learned_potential_A": [[9.67, 2.54, 7.07], [9.35, 2.39, 8.66], [1.53, 1.19, 9.65], [3.26, 8.94, 9.21], [7.12, 9.29, 10.12], [8.3, 1.27, 9.45], [9.12, 9.41, 9.69], [6.04, 0.76, 9.71], [2.52, 10.26, 10.09], [10.04, 3.36, 9.96], [5.94, 2.96, 10.03], [9.26, 7.38, 10.34], [1.59, 3.17, 10.63], [3.13, 7.12, 10.7], [4.11, 5.18, 10.42], [1.28, 5.75, 10.68], [1.41, 9.27, 11.05], [3.94, 0.55, 10.9], [10.34, 6.53, 11.39], [5.18, 4.01, 11.17], [9.27, 10.02, 11.73], [6.51, 0.93, 11.82], [9.12, 5.56, 12.23], [6.5, 4.78, 12.09], [7.01, 6.95, 12.2], [8.54, 3.48, 12.19], [7.82, 0.04, 12.6], [0.58, 7.41, 12.76], [4.26, 3.14, 12.45], [0.4, 3.26, 12.54], [4.77, 7.24, 12.54], [4.32, 0.97, 12.99], [0.82, 9.57, 13.08], [2.17, 1.36, 13.07], [2.98, 9.21, 13.32], [7.2, 9.11, 13.48], [8.5, 1.34, 13.57], [3.91, 7.88, 13.94], [1.31, 2.62, 13.93], [7.11, 6.54, 14.33], [8.59, 3.93, 14.33], [2.21, 3.93, 14.67], [3.02, 6.54, 14.67], [4.36, 4.36, 14.8], [0.88, 6.11, 14.8], [7.85, 5.23, 15.23], [4.83, 8.59, 15.23], [0.4, 1.87, 15.23], [0.74, 8.25, 15.23], [4.49, 2.21, 15.23], [6.97, 8.73, 15.66], [8.73, 1.74, 15.66], [9.16, 10.07, 15.8], [6.54, 0.4, 15.8], [6.54, 4.49, 16.14], [9.16, 5.98, 16.14], [5.23, 1.31, 16.54], [0.0, 9.16, 16.54], [3.93, 4.49, 16.94], [1.31, 5.98, 16.94], [3.93, 0.4, 17.28], [1.31, 10.07, 17.28], [1.74, 1.74, 17.42], [3.49, 8.73, 17.42], [2.62, 5.23, 17.85], [5.98, 2.21, 17.85], [9.73, 8.25, 17.85], [5.64, 8.59, 17.85], [10.07, 1.87, 17.85], [9.59, 6.11, 18.28], [6.11, 4.36, 18.28], [7.45, 6.54, 18.42], [8.25, 3.93, 18.42], [1.87, 3.93, 18.76], [3.36, 6.54, 18.76], [9.16, 2.62, 19.16], [6.54, 7.85, 19.16], [1.87, 1.31, 19.56], [3.36, 9.16, 19.56], [7.45, 9.16, 19.9], [8.25, 1.31, 19.9], [9.59, 9.59, 20.04], [6.11, 0.88, 20.04], [2.62, 10.47, 20.47], [10.07, 3.36, 20.47], [5.64, 7.11, 20.47], [5.98, 3.02, 20.47], [9.73, 7.45, 20.47], [1.74, 3.49, 20.9], [3.49, 6.97, 20.9], [3.93, 4.83, 21.03], [1.31, 5.64, 21.03], [1.25, 9.77, 21.29], [3.96, 0.72, 21.34], [0.03, 6.58, 21.77], [5.27, 3.96, 21.78], [9.15, 9.74, 22.19], [6.49, 0.76, 22.17], [9.28, 5.71, 22.64], [6.66, 4.77, 22.41], [7.03, 6.96, 22.58], [8.83, 3.56, 22.73], [7.79, 0.08, 23.19], [0.81, 7.5, 23.05], [4.57, 3.25, 23.27], [0.59, 3.6, 23.18], [4.87, 7.08, 22.94], [4.36, 0.66, 23.48], [0.77, 9.73, 23.43], [2.27, 1.35, 23.39], [3.05, 9.13, 23.28], [7.06, 8.93, 23.61], [9.0, 1.4, 23.62], [3.96, 7.92, 24.19], [1.47, 2.6, 24.35], [6.74, 6.3, 24.81], [8.59, 4.04, 24.95], [2.53, 3.71, 25.24], [3.27, 6.44, 24.9], [4.45, 4.53, 25.11], [0.95, 6.08, 24.94], [8.09, 5.57, 25.66], [4.69, 9.07, 25.26], [0.54, 1.67, 25.45], [1.11, 8.06, 25.76], [6.78, 9.05, 25.77], [8.91, 1.52, 25.8], [9.26, 9.69, 25.41], [6.93, 0.6, 24.86], [7.8, 5.38, 27.41], [9.33, 6.84, 25.44], [9.99, 8.42, 26.38], [8.75, 8.07, 27.68], [3.6, 8.17, 48.93], [6.54, 7.46, 48.93], [5.07, 7.81, 48.29], [1.93, 8.86, 47.35], [4.9, 6.63, 46.96], [5.23, 9.0, 46.96], [5.06, 7.81, 45.53], [6.83, 7.55, 45.39], [3.29, 8.08, 45.39], [5.39, 9.11, 44.31], [4.74, 6.52, 44.3], [7.16, 8.86, 44.13], [4.02, 9.91, 42.71], [7.08, 7.69, 42.71], [3.04, 7.94, 42.71], [2.97, 6.77, 41.29], [4.74, 6.52, 41.08], [5.39, 9.11, 41.08], [3.29, 8.07, 40.03], [6.83, 7.57, 40.03], [5.06, 7.81, 39.82], [1.92, 8.86, 38.4], [4.99, 6.65, 38.4], [5.13, 8.98, 38.4], [5.06, 7.82, 36.99], [6.83, 7.56, 36.77], [3.29, 8.06, 36.77], [5.39, 9.12, 35.73], [4.74, 6.52, 35.72], [7.16, 8.86, 35.51], [4.02, 9.91, 34.1], [7.08, 7.69, 34.1], [3.04, 7.94, 34.1], [2.97, 6.77, 32.68], [4.74, 6.53, 32.49], [5.38, 9.12, 32.48], [3.28, 8.09, 31.42], [6.82, 7.58, 31.37], [5.05, 7.83, 31.26], [6.05, 0.59, 29.59], [4.82, 6.66, 29.84], [5.15, 9.01, 29.77], [4.6, 7.84, 28.54], [5.72, 7.43, 27.43], [3.04, 8.2, 28.14], [5.69, 3.98, 48.93], [8.63, 3.27, 48.93], [7.16, 3.63, 48.29], [4.02, 4.67, 47.35], [6.99, 2.44, 46.96], [7.32, 4.81, 46.96], [7.16, 3.63, 45.53], [8.93, 3.36, 45.39], [5.39, 3.89, 45.39], [7.48, 4.93, 44.31], [6.83, 2.33, 44.3], [9.25, 4.67, 44.13], [6.11, 5.72, 42.71], [9.17, 3.51, 42.71], [5.13, 3.75, 42.71], [5.06, 2.58, 41.29], [6.83, 2.33, 41.08], [7.48, 4.92, 41.08], [5.39, 3.88, 40.03], [8.93, 3.38, 40.03], [7.16, 3.63, 39.82], [4.02, 4.67, 38.4], [7.08, 2.46, 38.4], [7.23, 4.8, 38.4], [7.16, 3.63, 36.99], [8.92, 3.38, 36.77], [5.39, 3.88, 36.77], [7.48, 4.93, 35.73], [6.83, 2.33, 35.72], [9.25, 4.67, 35.51], [6.11, 5.72, 34.1], [9.17, 3.51, 34.1], [5.13, 3.75, 34.1], [5.08, 2.58, 32.7], [6.85, 2.33, 32.5], [7.5, 4.92, 32.44], [5.42, 3.9, 31.45], [8.96, 3.36, 31.39], [7.19, 3.57, 31.21], [8.22, 6.73, 29.53], [7.0, 2.53, 29.79], [7.29, 4.85, 29.79], [7.35, 3.85, 28.3], [8.78, 3.02, 27.97], [5.78, 3.7, 27.71], [7.78, 10.26, 48.93], [0.26, 9.55, 48.93], [9.25, 9.91, 48.29], [6.12, 0.48, 47.35], [9.08, 8.72, 46.96], [9.41, 0.63, 46.96], [9.25, 9.91, 45.53], [0.55, 9.64, 45.39], [7.48, 10.17, 45.39], [9.57, 0.74, 44.31], [8.92, 8.61, 44.3], [0.88, 0.49, 44.13], [8.2, 1.53, 42.71], [0.8, 9.79, 42.71], [7.23, 10.03, 42.71], [7.16, 8.86, 41.29], [8.92, 8.61, 41.08], [9.57, 0.74, 41.08], [7.48, 10.16, 40.03], [0.55, 9.66, 40.03], [9.25, 9.91, 39.82], [6.11, 0.49, 38.4], [9.17, 8.74, 38.4], [9.32, 0.61, 38.4], [9.25, 9.91, 36.99], [0.55, 9.66, 36.77], [7.48, 10.16, 36.77], [9.58, 0.74, 35.73], [8.93, 8.61, 35.72], [0.88, 0.49, 35.51], [8.2, 1.53, 34.1], [0.8, 9.79, 34.1], [7.23, 10.03, 34.1], [7.14, 8.87, 32.69], [8.91, 8.63, 32.55], [9.58, 0.77, 32.5], [7.46, 10.18, 31.44], [0.53, 9.65, 31.48], [9.23, 9.93, 31.33], [10.27, 2.48, 29.61], [9.11, 8.64, 30.02], [9.38, 0.49, 29.85], [9.03, 9.66, 28.58], [0.1, 9.71, 27.81], [7.6, 10.39, 28.03], [9.88, 6.08, 48.93], [2.35, 5.37, 48.93], [0.88, 5.72, 48.29], [8.21, 6.76, 47.35], [0.71, 4.53, 46.96], [1.04, 6.91, 46.96], [0.88, 5.72, 45.53], [2.65, 5.46, 45.39], [9.57, 5.98, 45.39], [1.2, 7.02, 44.31], [0.55, 4.42, 44.3], [2.97, 6.77, 44.13], [10.3, 7.81, 42.71], [2.89, 5.6, 42.71], [9.32, 5.84, 42.71], [9.25, 4.68, 41.29], [0.55, 4.42, 41.08], [1.2, 7.02, 41.08], [9.58, 5.98, 40.03], [2.64, 5.47, 40.03], [0.88, 5.72, 39.82], [8.2, 6.77, 38.4], [0.8, 4.55, 38.4], [0.95, 6.89, 38.4], [0.87, 5.72, 36.99], [2.64, 5.47, 36.77], [9.57, 5.97, 36.77], [1.2, 7.02, 35.73], [0.55, 4.43, 35.72], [2.97, 6.77, 35.51], [10.3, 7.81, 34.1], [2.89, 5.6, 34.1], [9.32, 5.84, 34.1], [9.25, 4.67, 32.67], [0.56, 4.42, 32.49], [1.19, 7.02, 32.44], [9.61, 5.93, 31.32], [2.67, 5.46, 31.42], [0.91, 5.68, 31.24], [1.75, 8.89, 29.79], [0.88, 4.43, 29.79], [1.08, 6.78, 29.69], [1.45, 5.5, 28.5], [3.02, 5.22, 28.08], [0.41, 5.63, 27.23], [1.5, 1.89, 48.93], [4.44, 1.18, 48.93], [2.97, 1.53, 48.29], [10.3, 2.58, 47.35], [2.8, 0.35, 46.96], [3.13, 2.72, 46.96], [2.97, 1.53, 45.53], [4.74, 1.27, 45.39], [1.2, 1.8, 45.39], [3.29, 2.83, 44.31], [2.64, 0.24, 44.3], [5.06, 2.58, 44.13], [1.92, 3.63, 42.71], [4.99, 1.41, 42.71], [0.95, 1.65, 42.71], [0.87, 0.49, 41.29], [2.64, 0.24, 41.08], [3.29, 2.83, 41.08], [1.2, 1.79, 40.03], [4.74, 1.29, 40.03], [2.97, 1.53, 39.82], [10.3, 2.58, 38.4], [2.89, 0.37, 38.4], [3.04, 2.7, 38.4], [2.97, 1.54, 36.99], [4.74, 1.28, 36.77], [1.2, 1.78, 36.77], [3.29, 2.84, 35.73], [2.64, 0.24, 35.72], [5.06, 2.58, 35.51], [1.92, 3.63, 34.1], [4.99, 1.41, 34.1], [0.95, 1.65, 34.1], [0.89, 0.5, 32.71], [2.65, 0.24, 32.51], [3.31, 2.84, 32.5], [1.2, 1.8, 31.43], [4.76, 1.26, 31.43], [2.98, 1.54, 31.28], [4.49, 4.47, 29.52], [2.81, 0.35, 29.87], [3.2, 2.7, 29.86], [2.9, 1.53, 28.54], [4.28, 1.15, 27.73], [1.4, 1.93, 28.01]], "relaxed_positions_A": [[9.67, 2.54, 7.07], [9.35, 2.39, 8.66], [1.53, 1.19, 9.65], [3.26, 8.94, 9.21], [7.12, 9.29, 10.12], [8.3, 1.27, 9.45], [9.12, 9.41, 9.69], [6.04, 0.76, 9.71], [2.52, 10.26, 10.09], [10.04, 3.36, 9.96], [5.94, 2.96, 10.03], [9.26, 7.38, 10.34], [1.59, 3.17, 10.63], [3.13, 7.12, 10.7], [4.11, 5.18, 10.42], [1.28, 5.75, 10.68], [1.41, 9.27, 11.05], [3.94, 0.55, 10.9], [10.34, 6.53, 11.39], [5.18, 4.01, 11.17], [9.27, 10.02, 11.73], [6.51, 0.93, 11.82], [9.12, 5.56, 12.23], [6.5, 4.78, 12.09], [7.01, 6.95, 12.2], [8.54, 3.48, 12.19], [7.82, 0.04, 12.6], [0.58, 7.41, 12.76], [4.26, 3.14, 12.45], [0.4, 3.26, 12.54], [4.77, 7.24, 12.54], [4.32, 0.97, 12.99], [0.82, 9.57, 13.08], [2.17, 1.36, 13.07], [2.98, 9.21, 13.32], [7.2, 9.11, 13.48], [8.5, 1.34, 13.57], [3.91, 7.88, 13.94], [1.31, 2.62, 13.93], [7.11, 6.54, 14.33], [8.59, 3.93, 14.33], [2.21, 3.93, 14.67], [3.02, 6.54, 14.67], [4.36, 4.36, 14.8], [0.88, 6.11, 14.8], [7.85, 5.23, 15.23], [4.83, 8.59, 15.23], [0.4, 1.87, 15.23], [0.74, 8.25, 15.23], [4.49, 2.21, 15.23], [6.97, 8.73, 15.66], [8.73, 1.74, 15.66], [9.16, 10.07, 15.8], [6.54, 0.4, 15.8], [6.54, 4.49, 16.14], [9.16, 5.98, 16.14], [5.23, 1.31, 16.54], [0.0, 9.16, 16.54], [3.93, 4.49, 16.94], [1.31, 5.98, 16.94], [3.93, 0.4, 17.28], [1.31, 10.07, 17.28], [1.74, 1.74, 17.42], [3.49, 8.73, 17.42], [2.62, 5.23, 17.85], [5.98, 2.21, 17.85], [9.73, 8.25, 17.85], [5.64, 8.59, 17.85], [10.07, 1.87, 17.85], [9.59, 6.11, 18.28], [6.11, 4.36, 18.28], [7.45, 6.54, 18.42], [8.25, 3.93, 18.42], [1.87, 3.93, 18.76], [3.36, 6.54, 18.76], [9.16, 2.62, 19.16], [6.54, 7.85, 19.16], [1.87, 1.31, 19.56], [3.36, 9.16, 19.56], [7.45, 9.16, 19.9], [8.25, 1.31, 19.9], [9.59, 9.59, 20.04], [6.11, 0.88, 20.04], [2.62, 10.47, 20.47], [10.07, 3.36, 20.47], [5.64, 7.11, 20.47], [5.98, 3.02, 20.47], [9.73, 7.45, 20.47], [1.74, 3.49, 20.9], [3.49, 6.97, 20.9], [3.93, 4.83, 21.03], [1.31, 5.64, 21.03], [1.26, 9.75, 21.31], [3.96, 0.73, 21.35], [0.03, 6.57, 21.77], [5.25, 3.94, 21.77], [9.14, 9.73, 22.21], [6.5, 0.8, 22.17], [9.27, 5.7, 22.64], [6.59, 4.75, 22.52], [7.0, 6.94, 22.55], [8.83, 3.55, 22.73], [7.78, 0.08, 23.18], [0.81, 7.47, 23.07], [4.5, 3.18, 23.21], [0.56, 3.59, 23.22], [4.86, 7.04, 22.97], [4.34, 0.69, 23.45], [0.78, 9.72, 23.42], [2.23, 1.34, 23.36], [3.08, 9.14, 23.33], [6.98, 8.93, 23.56], [8.98, 1.4, 23.63], [3.96, 7.89, 24.23], [1.45, 2.56, 24.36], [6.73, 6.35, 24.84], [8.56, 4.03, 24.95], [2.55, 3.66, 25.22], [3.24, 6.37, 24.87], [4.44, 4.51, 25.02], [0.95, 6.04, 24.93], [8.08, 5.58, 25.65], [4.7, 8.91, 25.41], [0.54, 1.64, 25.48], [1.16, 7.99, 25.8], [6.8, 8.97, 25.72], [8.91, 1.49, 25.8], [9.31, 9.67, 25.39], [6.95, 0.55, 24.87], [7.8, 5.39, 27.4], [9.34, 6.85, 25.44], [10.03, 8.4, 26.37], [8.79, 8.08, 27.65], [3.59, 8.17, 48.96], [6.53, 7.46, 48.95], [5.06, 7.81, 48.31], [1.92, 8.85, 47.38], [4.89, 6.62, 46.98], [5.22, 9.0, 46.98], [5.06, 7.81, 45.55], [6.83, 7.55, 45.42], [3.29, 8.07, 45.42], [5.38, 9.11, 44.33], [4.73, 6.51, 44.33], [7.15, 8.86, 44.15], [4.01, 9.9, 42.73], [7.07, 7.69, 42.73], [3.03, 7.93, 42.74], [2.96, 6.77, 41.32], [4.73, 6.51, 41.1], [5.38, 9.11, 41.1], [3.29, 8.07, 40.06], [6.83, 7.56, 40.06], [5.06, 7.81, 39.84], [1.92, 8.86, 38.43], [4.98, 6.64, 38.43], [5.13, 8.98, 38.43], [5.06, 7.81, 37.01], [6.82, 7.56, 36.8], [3.29, 8.06, 36.8], [5.38, 9.11, 35.75], [4.73, 6.52, 35.75], [7.15, 8.86, 35.54], [4.01, 9.9, 34.12], [7.07, 7.69, 34.12], [3.03, 7.93, 34.12], [2.94, 6.76, 32.7], [4.72, 6.54, 32.53], [5.37, 9.11, 32.54], [3.26, 8.1, 31.47], [6.79, 7.57, 31.41], [5.02, 7.84, 31.31], [6.04, 0.62, 29.55], [4.79, 6.67, 29.89], [5.12, 9.05, 29.86], [4.65, 7.88, 28.6], [5.99, 7.52, 27.71], [3.13, 8.21, 28.09], [5.68, 3.98, 48.96], [8.63, 3.27, 48.95], [7.15, 3.62, 48.31], [4.02, 4.67, 47.38], [6.98, 2.44, 46.98], [7.31, 4.81, 46.98], [7.15, 3.62, 45.55], [8.92, 3.36, 45.42], [5.38, 3.89, 45.42], [7.47, 4.92, 44.33], [6.82, 2.33, 44.33], [9.24, 4.67, 44.15], [6.1, 5.72, 42.73], [9.17, 3.5, 42.73], [5.13, 3.74, 42.74], [5.06, 2.58, 41.32], [6.82, 2.33, 41.1], [7.47, 4.92, 41.1], [5.38, 3.88, 40.06], [8.92, 3.38, 40.06], [7.15, 3.62, 39.84], [4.01, 4.67, 38.43], [7.07, 2.46, 38.43], [7.22, 4.79, 38.43], [7.15, 3.63, 37.01], [8.92, 3.37, 36.8], [5.38, 3.87, 36.8], [7.48, 4.93, 35.75], [6.83, 2.33, 35.75], [9.24, 4.67, 35.54], [6.1, 5.72, 34.12], [9.17, 3.5, 34.12], [5.13, 3.74, 34.12], [5.08, 2.58, 32.71], [6.84, 2.33, 32.52], [7.5, 4.91, 32.47], [5.42, 3.91, 31.47], [8.96, 3.34, 31.42], [7.2, 3.58, 31.23], [7.81, 6.89, 29.33], [7.03, 2.52, 29.83], [7.31, 4.86, 29.83], [7.37, 3.87, 28.33], [8.79, 3.04, 27.99], [5.79, 3.7, 27.76], [7.78, 10.26, 48.96], [0.25, 9.55, 48.95], [9.25, 9.9, 48.31], [6.11, 0.48, 47.38], [9.08, 8.72, 46.98], [9.41, 0.62, 46.98], [9.24, 9.9, 45.55], [0.55, 9.64, 45.42], [7.47, 10.17, 45.42], [9.57, 0.73, 44.33], [8.92, 8.61, 44.33], [0.87, 0.48, 44.15], [8.2, 1.53, 42.73], [0.79, 9.78, 42.73], [7.22, 10.03, 42.74], [7.15, 8.86, 41.32], [8.92, 8.61, 41.1], [9.57, 0.73, 41.1], [7.48, 10.16, 40.06], [0.54, 9.66, 40.06], [9.24, 9.9, 39.84], [6.1, 0.48, 38.43], [9.17, 8.74, 38.43], [9.31, 0.6, 38.43], [9.24, 9.91, 37.01], [0.54, 9.65, 36.8], [7.47, 10.15, 36.8], [9.57, 0.74, 35.75], [8.92, 8.61, 35.75], [0.87, 0.48, 35.54], [8.2, 1.53, 34.12], [0.79, 9.78, 34.12], [7.22, 10.03, 34.12], [7.14, 8.87, 32.71], [8.9, 8.62, 32.57], [9.58, 0.75, 32.52], [7.45, 10.17, 31.46], [0.53, 9.62, 31.49], [9.22, 9.9, 31.33], [10.27, 2.48, 29.6], [9.09, 8.61, 30.02], [9.4, 0.48, 29.86], [9.05, 9.65, 28.59], [0.14, 9.68, 27.85], [7.63, 10.38, 28.04], [9.87, 6.07, 48.96], [2.34, 5.36, 48.95], [0.87, 5.72, 48.31], [8.2, 6.76, 47.38], [0.7, 4.53, 46.98], [1.03, 6.9, 46.98], [0.87, 5.72, 45.55], [2.64, 5.45, 45.42], [9.57, 5.98, 45.42], [1.19, 7.01, 44.33], [0.54, 4.42, 44.33], [2.96, 6.76, 44.15], [10.29, 7.81, 42.73], [2.89, 5.6, 42.73], [9.31, 5.84, 42.74], [9.24, 4.67, 41.32], [0.54, 4.42, 41.1], [1.19, 7.01, 41.1], [9.57, 5.97, 40.06], [2.64, 5.47, 40.06], [0.87, 5.72, 39.84], [8.2, 6.76, 38.43], [0.79, 4.55, 38.43], [0.94, 6.88, 38.43], [0.87, 5.72, 37.01], [2.64, 5.47, 36.8], [9.57, 5.97, 36.8], [1.19, 7.02, 35.75], [0.54, 4.42, 35.75], [2.96, 6.76, 35.54], [10.29, 7.81, 34.12], [2.89, 5.6, 34.12], [9.31, 5.84, 34.12], [9.25, 4.68, 32.68], [0.55, 4.4, 32.51], [1.17, 7.01, 32.47], [9.61, 5.94, 31.36], [2.66, 5.46, 31.44], [0.89, 5.67, 31.25], [1.71, 8.89, 29.7], [0.89, 4.42, 29.82], [1.1, 6.77, 29.69], [1.43, 5.47, 28.51], [3.01, 5.21, 28.1], [0.4, 5.57, 27.24], [1.5, 1.88, 48.96], [4.44, 1.18, 48.95], [2.97, 1.53, 48.31], [10.3, 2.57, 47.38], [2.8, 0.34, 46.98], [3.13, 2.72, 46.98], [2.96, 1.53, 45.55], [4.73, 1.26, 45.42], [1.19, 1.79, 45.42], [3.29, 2.83, 44.33], [2.64, 0.23, 44.33], [5.06, 2.58, 44.15], [1.92, 3.62, 42.73], [4.98, 1.41, 42.73], [0.94, 1.65, 42.74], [0.87, 0.49, 41.32], [2.64, 0.23, 41.1], [3.29, 2.83, 41.1], [1.19, 1.79, 40.06], [4.73, 1.28, 40.06], [2.96, 1.53, 39.84], [10.29, 2.58, 38.43], [2.89, 0.36, 38.43], [3.03, 2.7, 38.43], [2.96, 1.53, 37.01], [4.73, 1.28, 36.8], [1.19, 1.78, 36.8], [3.29, 2.83, 35.75], [2.64, 0.24, 35.75], [5.06, 2.58, 35.54], [1.92, 3.62, 34.12], [4.98, 1.41, 34.12], [0.94, 1.65, 34.12], [0.88, 0.49, 32.72], [2.64, 0.24, 32.53], [3.31, 2.83, 32.51], [1.2, 1.79, 31.45], [4.75, 1.26, 31.45], [2.98, 1.53, 31.31], [4.49, 4.47, 29.54], [2.79, 0.33, 29.9], [3.19, 2.69, 29.89], [2.91, 1.51, 28.57], [4.32, 1.13, 27.81], [1.43, 1.92, 28.01]], "largest_force_eV_per_A": 0.228}, "notes_on_the_results": {"warnings": ["Bi₄Ge₃O₁₂'s bare levels, and so the dipole, are those of its partly filled plane, and may be far from a real surface's. So may the line-up, where the crystals hardly bond.", "In the slab of CdAs₂O₆, the elements' potentials have shifted from the bulk's by amounts that differ by 0.33 eV, and their mean places its edges.", "The joined cell has rearranged, moving an atom of O in Bi₄Ge₃O₁₂ by 1.7 Å and an atom of O in CdAs₂O₆ by 1.7 Å, and another search could end elsewhere.", "Alone, the slab of Bi₄Ge₃O₁₂ has rearranged, moving an atom of O by 1.9 Å. Its bare levels are that slab's, and the work is measured against it.", "The comparison with measurements had no search of the whole zone, and took every spin–orbit shift from r²SCAN, so it doesn't test how the edges of Bi₄Ge₃O₁₂ are found here."]}, "run_times": ["structure search with the learned potential PET-MAD and D3 (358 atoms): 2,036 s on 16 vCPUs (AMD EPYC).", "r²SCAN+rVV10 potentials and edges of a bulk crystal in our DFT code, 2 runs (9 to 38 atoms): 6 to 28 s each on 16 vCPUs (AMD EPYC).", "HSE06 band edges of a bulk crystal in our DFT code (38 atoms): 45 s on 60 vCPUs (AMD EPYC).", "HSE06 band edges of a bulk crystal in our DFT code (9 atoms): 12 s on 16 vCPUs (AMD EPYC).", "r²SCAN+rVV10 relaxation of a slab in our DFT code, 4 runs (133 to 358 atoms): 97 to 3,656 s each on 16 vCPUs (AMD EPYC, Intel Xeon).", "r²SCAN+rVV10 single point of a slab in our DFT code, 3 runs (133 to 358 atoms): 59 to 565 s each on 16 vCPUs (AMD EPYC, Intel Xeon).", "HSE06 band edges of Bi₄Ge₃O₁₂, at listed points and over the zone, in our DFT code (38 atoms): 43 s on 16 vCPUs (AMD EPYC).", "HSE06 band edges of Bi₄Ge₃O₁₂ over the zone, without and with spin–orbit coupling, each started from r²SCAN, in our DFT code (38 atoms): 4,048 s on 16 vCPUs (Intel Xeon).", "HSE06 band edges of CdAs₂O₆, at listed points and over the zone, in our DFT code (9 atoms): 9 s on 16 vCPUs (AMD EPYC)."]}